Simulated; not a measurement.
{"material": "P6₃/mmc VP(10-10) on R-3m Sr₂NBr(10-11)", "family": "metals on semiconductors and insulators", "design": {"substrate": "Sr2NBr", "film": "VP", "fit": 1}, "method": "One abrupt interface between two stoichiometric slabs in vacuum, at 0 K, with the film strained to the substrate. Indices are on the axes of each space group's standard setting. Each crystal was relaxed beforehand in r²SCAN+rVV10 in VASP. The learned potential PET-MAD ranked its faces and endings, and with D3 chose the arrangement, and but for magnetic metals and some other magnets set the film's thinning and inner displacements and each slab's far face, which DFT holds as they are. r²SCAN+rVV10 in our DFT code (PAW, 480 eV, dipole correction) relaxed up to 6 Å on each side of the interface, and the same atoms of each slab alone, for up to three pairs of endings. The values are those of the pair with the highest work of separation less the cost of its two cuts, which is the potential's less what the bare slabs gain in DFT. Band edges are those of the unstrained bulk crystals in HSE06, plus any spin–orbit shift from r²SCAN in VASP, lined up by the atoms' potentials in each slab's middle, and followed to the interface along any field there.", "check_against_measurements": {"summary": "The barriers were compared with published measurements on 249 pairs, whatever face was measured and with a pair's two barriers related by its measured gap, and were 0.45 eV off for electrons and 0.53 for holes (root mean square), with the largest misses on wide gaps. Their differences between two substrates under one metal beat predicting none, though for electrons only narrowly without the gaps of over 5 eV, but those between two metals on one substrate didn't: they were 0.44 eV off against 0.38, though 70% of those measured at 0.2 eV or more had the right sign. The works were compared with those of 62 pairs, mostly from liquid drops on ceramics or glass and then raised by 28% (the median by which the solid metals' calculated surface energies exceed their liquids' measured surface tensions), and were 0.76 J/m² too high on average, most of all on nitrides, SiC and diamond, and their differences were worse than predicting none (1.04 against 0.54 J/m²). The dipole is unchecked. Where two metals' barriers were calculated to differ by 0.65 eV or more, the measured difference was typically a third of that, so a ranking of metals is the calculation's, and may not hold in real contacts. The 25 electron barriers that were calculated at 0.6 eV or less, with 1.5 eV or more for holes, were 0.5 eV too low on average. About a fifth of the library was added after this comparison: most of its magnets, ordered alloys and semimetals, every crystal of over 24 atoms, and those with Pr, Nd or a noble gas. Eleven electron barriers with those metals, seven of them Cr's, were then 0.77 eV off, or 0.43 without Cr on BN, which was 2.2 eV too low. Three more were stopped unfinished.", "properties": {"electron barrier": {"bar": "missed, with an error in a change of substrate of 0.63 eV, against a bar of 0.40 and 1.31 for predicting no change", "least_change_taken_as_resolved": "0.65 eV"}, "hole barrier": {"bar": "missed, with an error in a change of substrate of 0.80 eV, against a bar of 0.40 and 1.71 for predicting no change", "least_change_taken_as_resolved": "0.8 eV"}}, "failed": {"a barrier's change between two metals on one substrate": "an error of 0.44 eV, against a bar of 0.40 and 0.38 for predicting no change", "work of separation": "an error in a change of 1.04 J/m², against a bar of 0.45 and 0.54 for predicting no change"}}, "known_limit": "Against measurements of liquid metals on crystals with a gap, this method's works of separation did worse than predicting no change. They are those of ideal, clean faces, and can be many times the measured ones, above all on diamond, SiC and nitrides. Our DFT code often warns that a k-mesh, which is shifted off Γ, lacks the crystal's symmetry. For 107 bulk crystals with that warning, the HSE06 gaps were within 0.1 eV of VASP's. Its effect on the slabs is untested.", "warnings": ["Sr₂NBr's bare levels, and so the dipole, are those of its partly filled plane, and may be far from a real surface's.", "Nothing tests whether the two crystals would react, or whether this interface could be grown. Other faces, endings or oxygen contents can give very different values."], "substrate": {"formula": "Sr2NBr", "space_group": "R-3m", "lattice_lengths_A": [3.923, 3.923, 21.849], "face": "(10-11)", "cells_in_the_ending": 2, "outer_planes_before_relaxing": "Br, Sr₂ at 0.8 Å, N₂ at 1.7 Å, Sr₂ at 2.6 Å", "hse06_gap_eV": 2.88, "r2scan_rvv10_gap_without_spin_orbit_coupling_eV": 2.2, "spin_orbit_coupling_included": true, "bare_ionisation_energy_eV": 3.93, "bare_electron_affinity_eV": 1.05}, "film": {"formula": "VP", "space_group": "P6_3/mmc", "lattice_lengths_A": [3.137, 3.137, 6.195], "face": "(10-10)", "cells_in_the_ending": 1, "outer_planes_before_relaxing": "P, V₂ at 0.9 Å, P at 1.8 Å, P at 2.7 Å", "note": "The lattice lengths are the unstrained crystal's, and the bare levels the strained film's.", "bare_work_function_eV": 4.93}, "fit": "6 cells of VP(10-10) on 4 of Sr₂NBr(10-11), with [1-210] along [2-31-1], in 115.7 Å² and 216 atoms; the film is strained by +1.2% and −2.0% in the plane and +0.6% along its normal", "values": {"electron_barrier_eV": 2.24, "hole_barrier_eV": 0.64, "work_of_separation_J_per_m2": 0.67, "shortest_distance_across_A": 2.72, "interface_dipole_eV": 1.64}, "standard_errors": {}, "definitions": {"electron_barrier_eV": "The substrate's conduction edge less the Fermi level.", "hole_barrier_eV": "The Fermi level less the substrate's valence edge.", "work_of_separation_J_per_m2": "The energy to part the interface into two relaxed slabs, with the film still strained.", "shortest_distance_across_A": "The shortest distance between an atom of the substrate and one of the film.", "interface_dipole_eV": "How far joining raises the film's levels against the substrate's, from where a common vacuum level puts them."}, "search": ["the learned potential PET-MAD, with D3's dispersion, relaxed 32 placings, and has a work of separation of 0.77 J/m² for this one", "Sr₂NBr(10-11) is made neutral by a partly filled outer plane, and ends, before relaxing and in 2 cells of its face, in Br, Sr₂ at 0.8 Å, N₂ at 1.7 Å, Sr₂ at 2.6 Å", "VP ends, before relaxing and in one cell of its face, in P, V₂ at 0.9 Å, P at 1.8 Å, P at 2.7 Å"], "other_endings": [], "bonding": "shortest distance across 2.72 Å (V–Br, the film's atom first); contacts within 1.17 times their covalent radii and 0.7 Å of both atoms' shortest: V–Br 3.5 per nm² at 2.72–2.81 Å, P–Sr 4.3 per nm² at 2.86–3.45 Å, V–Sr 3.5 per nm² at 3.49–3.98 Å", "structure": {"cell_A": [[-5.885, -7.37, 0.0], [9.808, -7.37, 0.0], [0.0, 0.0, 48.0]], "symbols": "Br Sr Sr N N Sr Sr Br Br Sr Sr N N Sr Sr Br Br Sr Sr N N Sr Sr Br Br Sr Sr N N Sr Sr Br Br Sr Sr N N Sr Sr Br Br Sr Sr N N Sr Sr Br Br Sr Sr N N Sr Sr Br Br Sr Sr N N Sr Sr Br Br Sr Sr N N Sr Sr Br Br Sr Sr N N Sr Sr Br Br Sr Sr N N Sr Sr Br Br Sr Sr N N Sr Sr Br P V V P P V V P P V V P P V V P P V V P P V V P P V V P P V V P P V V P P V V P P V V P P V V P P V V P P V V P P V V P P V V P P V V P P V V P P V V P P V V P P V V P P V V P P V V P P V V P P V V P P V V P P V V P P V V P P V V P P V V P", "substrate_atoms": 96, "positions_from_the_learned_potential_A": [[3.91, -13.68, 6.7], [5.81, -11.38, 7.72], [0.08, -4.0, 7.71], [-1.97, -2.82, 8.68], [3.92, -10.14, 8.72], [-0.01, -1.12, 9.31], [5.9, -8.59, 9.48], [-3.89, -6.08, 10.14], [-0.03, -6.08, 10.14], [-1.93, -3.6, 11.04], [3.9, -10.95, 11.07], [0.0, -2.07, 11.93], [5.88, -9.45, 11.92], [3.92, -7.97, 12.82], [7.85, -7.97, 12.82], [-1.96, -5.51, 13.58], [3.92, -12.88, 13.58], [-0.0, -3.06, 14.35], [5.88, -10.43, 14.35], [3.92, -8.94, 15.26], [7.85, -8.94, 15.26], [5.88, -7.45, 16.17], [-0.0, -0.08, 16.17], [-0.0, -4.99, 16.94], [-3.92, -4.99, 16.94], [3.92, -9.9, 17.7], [-1.96, -2.53, 17.7], [5.88, -8.41, 18.62], [-0.0, -1.04, 18.62], [-0.0, -6.92, 19.53], [-3.92, -6.92, 19.53], [3.92, -11.84, 20.3], [-1.96, -4.47, 20.3], [5.88, -9.38, 21.06], [-0.0, -2.01, 21.06], [7.85, -7.9, 21.9], [3.92, -7.9, 21.91], [3.88, -13.8, 22.83], [-1.93, -6.44, 22.82], [5.89, -11.23, 23.62], [-0.06, -3.92, 23.73], [7.84, -8.83, 24.7], [3.93, -8.81, 24.47], [1.92, -7.28, 25.07], [-1.97, -7.29, 25.11], [-3.85, -5.84, 25.94], [0.01, -6.27, 26.35], [3.96, -10.38, 27.17], [1.95, -6.31, 6.7], [3.85, -4.01, 7.72], [2.04, -11.37, 7.71], [-0.0, -10.19, 8.68], [1.96, -2.77, 8.72], [1.95, -8.49, 9.31], [-1.95, -8.59, 9.48], [3.96, -6.08, 10.14], [7.81, -6.08, 10.14], [0.03, -10.97, 11.04], [1.94, -3.58, 11.07], [1.96, -9.44, 11.93], [-1.96, -9.45, 11.92], [-3.92, -7.97, 12.82], [-0.0, -7.97, 12.82], [5.88, -5.51, 13.58], [1.96, -5.51, 13.58], [1.96, -10.43, 14.35], [3.92, -3.06, 14.35], [1.96, -1.57, 15.26], [-0.0, -8.94, 15.26], [-1.96, -7.45, 16.17], [1.96, -7.45, 16.17], [1.96, -12.36, 16.94], [3.92, -4.99, 16.94], [1.96, -2.53, 17.7], [-0.0, -9.9, 17.7], [-1.96, -8.41, 18.62], [1.96, -8.41, 18.62], [7.85, -6.92, 19.53], [3.92, -6.92, 19.53], [1.96, -4.47, 20.3], [5.88, -4.47, 20.3], [-1.96, -9.38, 21.06], [1.96, -9.38, 21.06], [-0.0, -7.93, 21.89], [-3.93, -7.91, 21.91], [1.91, -6.4, 22.81], [5.94, -6.41, 22.85], [3.9, -3.9, 23.69], [1.97, -11.3, 23.77], [-0.0, -8.9, 24.53], [1.95, -1.48, 24.6], [3.9, -14.56, 25.16], [5.95, -7.19, 25.17], [3.89, -5.96, 26.02], [7.89, -5.99, 26.36], [1.37, -3.69, 27.15], [3.07, -11.31, 41.3], [5.2, -10.94, 40.22], [2.9, -9.23, 40.22], [0.62, -9.47, 39.52], [4.05, -10.08, 38.45], [4.31, -12.25, 37.6], [1.82, -10.38, 37.6], [-0.37, -10.7, 36.69], [3.07, -11.31, 35.8], [5.27, -11.0, 34.88], [2.82, -9.16, 34.88], [0.61, -9.47, 33.97], [4.06, -10.07, 33.08], [4.28, -12.21, 32.2], [1.86, -10.4, 32.19], [-0.36, -10.7, 31.36], [3.07, -11.32, 30.32], [5.32, -11.01, 29.47], [2.77, -9.16, 29.47], [0.56, -9.48, 28.43], [-1.84, -7.63, 41.3], [0.29, -7.26, 40.22], [-2.0, -5.54, 40.22], [-4.29, -5.78, 39.52], [-0.86, -6.4, 38.45], [-0.6, -8.56, 37.6], [-3.08, -6.69, 37.6], [-5.27, -7.01, 36.69], [-1.84, -7.63, 35.8], [0.37, -7.32, 34.88], [-2.08, -5.48, 34.88], [-4.29, -5.78, 33.97], [-0.85, -6.39, 33.07], [-0.61, -8.53, 32.18], [-3.04, -6.7, 32.19], [-5.27, -7.02, 31.39], [-1.84, -7.61, 30.28], [0.43, -7.42, 29.6], [-2.17, -5.41, 29.56], [-4.35, -5.82, 28.71], [6.99, -6.4, 41.3], [3.24, -13.4, 40.22], [0.94, -11.68, 40.22], [4.54, -4.56, 39.52], [2.09, -12.54, 38.45], [8.23, -7.33, 37.6], [5.75, -5.46, 37.6], [3.56, -5.78, 36.69], [6.99, -6.4, 35.8], [3.31, -13.46, 34.88], [0.86, -11.62, 34.88], [4.54, -4.56, 33.97], [2.08, -12.55, 33.08], [8.18, -7.33, 32.17], [5.76, -5.5, 32.17], [3.54, -5.77, 31.28], [6.95, -6.43, 30.25], [3.34, -13.54, 29.69], [0.81, -11.56, 29.62], [4.63, -4.48, 28.49], [2.09, -2.71, 41.3], [-1.67, -9.72, 40.22], [-3.97, -8.0, 40.22], [-0.36, -0.87, 39.52], [-2.82, -8.86, 38.45], [3.33, -3.65, 37.6], [0.84, -1.78, 37.6], [-1.35, -2.1, 36.69], [2.08, -2.71, 35.8], [-1.59, -9.78, 34.88], [-4.04, -7.93, 34.88], [-0.37, -0.87, 33.97], [-2.82, -8.85, 33.08], [3.29, -3.63, 32.18], [0.87, -1.82, 32.18], [-1.33, -2.11, 31.24], [2.1, -2.71, 30.31], [-1.51, -9.81, 29.62], [-4.13, -7.9, 29.64], [-0.34, -0.78, 28.43], [5.03, -8.85, 41.3], [7.16, -8.49, 40.22], [4.86, -6.77, 40.22], [2.58, -7.01, 39.52], [6.01, -7.63, 38.45], [6.27, -9.79, 37.6], [3.79, -7.92, 37.6], [1.6, -8.24, 36.69], [5.03, -8.86, 35.8], [7.23, -8.55, 34.88], [4.78, -6.71, 34.88], [2.58, -7.01, 33.97], [6.0, -7.64, 33.08], [6.25, -9.76, 32.14], [3.82, -7.93, 32.15], [1.62, -8.26, 31.3], [5.05, -8.82, 30.25], [7.34, -8.62, 29.47], [4.69, -6.62, 29.53], [2.52, -7.04, 28.49], [0.13, -5.17, 41.3], [2.25, -4.8, 40.22], [-0.04, -3.08, 40.22], [-2.33, -3.33, 39.52], [1.11, -3.94, 38.45], [1.37, -6.1, 37.6], [-1.12, -4.24, 37.6], [-3.31, -4.56, 36.69], [0.12, -5.17, 35.8], [2.33, -4.86, 34.88], [-0.12, -3.02, 34.88], [-2.33, -3.33, 33.97], [1.1, -3.95, 33.07], [1.34, -6.09, 32.15], [-1.09, -4.26, 32.14], [-3.32, -4.54, 31.3], [0.12, -5.17, 30.24], [2.41, -4.87, 29.43], [-0.13, -2.95, 29.42], [-2.31, -3.37, 28.34]], "relaxed_positions_A": [[3.91, -13.68, 6.7], [5.81, -11.38, 7.72], [0.08, -4.0, 7.71], [-1.97, -2.82, 8.68], [3.92, -10.14, 8.72], [-0.01, -1.12, 9.31], [5.9, -8.59, 9.48], [-3.89, -6.08, 10.14], [-0.03, -6.08, 10.14], [-1.93, -3.6, 11.04], [3.9, -10.95, 11.07], [0.0, -2.07, 11.93], [5.88, -9.45, 11.92], [3.92, -7.97, 12.82], [7.85, -7.97, 12.82], [-1.96, -5.51, 13.58], [3.92, -12.88, 13.58], [0.0, -3.06, 14.35], [5.88, -10.43, 14.35], [3.92, -8.94, 15.26], [7.85, -8.94, 15.26], [5.88, -7.45, 16.17], [0.0, -0.08, 16.17], [0.0, -4.99, 16.94], [-3.92, -4.99, 16.94], [3.92, -9.9, 17.7], [-1.96, -2.53, 17.7], [5.88, -8.41, 18.62], [0.0, -1.04, 18.62], [0.0, -6.92, 19.53], [-3.92, -6.92, 19.53], [3.92, -11.84, 20.3], [-1.96, -4.47, 20.3], [5.88, -9.38, 21.06], [0.0, -2.01, 21.06], [7.84, -7.91, 21.95], [3.92, -7.9, 21.95], [3.89, -13.76, 22.8], [-1.95, -6.4, 22.8], [5.88, -11.23, 23.65], [-0.05, -3.93, 23.76], [7.84, -8.81, 24.52], [3.92, -8.81, 24.45], [1.92, -7.26, 25.05], [-1.99, -7.27, 25.08], [-3.88, -5.86, 25.94], [-0.01, -6.31, 26.35], [3.98, -10.35, 27.22], [1.95, -6.31, 6.7], [3.85, -4.01, 7.72], [2.04, -11.37, 7.71], [-0.0, -10.19, 8.68], [1.96, -2.77, 8.72], [1.95, -8.49, 9.31], [-1.95, -8.59, 9.48], [3.96, -6.08, 10.14], [7.81, -6.08, 10.14], [0.03, -10.97, 11.04], [1.94, -3.58, 11.07], [1.96, -9.44, 11.93], [-1.96, -9.45, 11.92], [-3.92, -7.97, 12.82], [0.0, -7.97, 12.82], [5.88, -5.51, 13.58], [1.96, -5.51, 13.58], [1.96, -10.43, 14.35], [3.92, -3.06, 14.35], [1.96, -1.57, 15.26], [0.0, -8.94, 15.26], [-1.96, -7.45, 16.17], [1.96, -7.45, 16.17], [1.96, -12.36, 16.94], [3.92, -4.99, 16.94], [1.96, -2.53, 17.7], [0.0, -9.9, 17.7], [-1.96, -8.41, 18.62], [1.96, -8.41, 18.62], [7.85, -6.92, 19.53], [3.92, -6.92, 19.53], [1.96, -4.47, 20.3], [5.88, -4.47, 20.3], [-1.96, -9.38, 21.06], [1.96, -9.38, 21.06], [-0.0, -7.93, 21.93], [-3.94, -7.91, 21.94], [1.91, -6.37, 22.79], [5.91, -6.38, 22.82], [3.9, -3.9, 23.71], [1.96, -11.29, 23.81], [-0.02, -8.87, 24.39], [1.93, -1.47, 24.52], [3.9, -14.55, 25.1], [5.93, -7.17, 25.15], [3.86, -5.95, 26.02], [7.86, -6.01, 26.31], [1.36, -3.72, 27.2], [3.08, -11.32, 41.35], [5.21, -10.95, 40.27], [2.92, -9.23, 40.27], [0.63, -9.48, 39.56], [4.07, -10.09, 38.5], [4.32, -12.25, 37.65], [1.84, -10.38, 37.65], [-0.35, -10.7, 36.74], [3.08, -11.32, 35.85], [5.29, -11.01, 34.93], [2.84, -9.17, 34.93], [0.63, -9.48, 34.02], [4.07, -10.08, 33.12], [4.29, -12.22, 32.22], [1.88, -10.41, 32.21], [-0.35, -10.7, 31.34], [3.07, -11.34, 30.36], [5.31, -11.0, 29.49], [2.82, -9.18, 29.49], [0.6, -9.49, 28.43], [-1.82, -7.63, 41.35], [0.31, -7.26, 40.27], [-1.99, -5.55, 40.27], [-4.27, -5.79, 39.56], [-0.84, -6.4, 38.5], [-0.58, -8.57, 37.65], [-3.06, -6.7, 37.65], [-5.25, -7.02, 36.74], [-1.82, -7.63, 35.85], [0.38, -7.32, 34.93], [-2.07, -5.48, 34.93], [-4.27, -5.79, 34.02], [-0.84, -6.4, 33.12], [-0.6, -8.54, 32.21], [-3.04, -6.71, 32.23], [-5.26, -7.03, 31.37], [-1.82, -7.61, 30.34], [0.43, -7.43, 29.63], [-2.14, -5.42, 29.59], [-4.33, -5.83, 28.76], [7.01, -6.4, 41.35], [3.25, -13.41, 40.27], [0.95, -11.69, 40.27], [4.56, -4.56, 39.56], [2.1, -12.55, 38.5], [8.25, -7.34, 37.65], [5.76, -5.47, 37.65], [3.57, -5.79, 36.74], [7.01, -6.4, 35.85], [3.33, -13.47, 34.93], [0.88, -11.62, 34.93], [4.55, -4.56, 34.02], [2.09, -12.56, 33.12], [8.21, -7.33, 32.2], [5.78, -5.5, 32.21], [3.55, -5.78, 31.31], [6.96, -6.43, 30.32], [3.32, -13.54, 29.66], [0.85, -11.58, 29.61], [4.63, -4.49, 28.53], [2.1, -2.72, 41.35], [-1.65, -9.72, 40.27], [-3.95, -8.0, 40.27], [-0.35, -0.88, 39.56], [-2.8, -8.86, 38.5], [3.34, -3.65, 37.65], [0.86, -1.79, 37.65], [-1.33, -2.1, 36.74], [2.1, -2.72, 35.85], [-1.58, -9.78, 34.93], [-4.03, -7.94, 34.93], [-0.35, -0.88, 34.02], [-2.8, -8.86, 33.12], [3.31, -3.63, 32.2], [0.89, -1.82, 32.2], [-1.31, -2.11, 31.29], [2.12, -2.72, 30.35], [-1.52, -9.79, 29.61], [-4.08, -7.92, 29.63], [-0.33, -0.8, 28.46], [5.05, -8.86, 41.35], [7.18, -8.49, 40.27], [4.88, -6.77, 40.27], [2.59, -7.02, 39.56], [6.03, -7.63, 38.5], [6.29, -9.8, 37.65], [3.8, -7.93, 37.65], [1.61, -8.25, 36.74], [5.04, -8.86, 35.85], [7.25, -8.55, 34.93], [4.8, -6.71, 34.93], [2.59, -7.02, 34.02], [6.02, -7.64, 33.12], [6.27, -9.76, 32.17], [3.84, -7.94, 32.18], [1.64, -8.26, 31.33], [5.07, -8.82, 30.31], [7.35, -8.63, 29.52], [4.7, -6.64, 29.56], [2.54, -7.06, 28.53], [0.14, -5.18, 41.35], [2.27, -4.81, 40.27], [-0.03, -3.09, 40.27], [-2.31, -3.33, 39.56], [1.12, -3.95, 38.5], [1.38, -6.11, 37.65], [-1.1, -4.24, 37.65], [-3.29, -4.56, 36.74], [0.14, -5.18, 35.85], [2.35, -4.87, 34.93], [-0.1, -3.03, 34.93], [-2.31, -3.33, 34.02], [1.12, -3.96, 33.11], [1.35, -6.09, 32.18], [-1.07, -4.26, 32.17], [-3.3, -4.55, 31.33], [0.13, -5.19, 30.3], [2.38, -4.88, 29.45], [-0.1, -2.98, 29.45], [-2.31, -3.37, 28.39]], "largest_force_eV_per_A": 0.065}, "run_times": ["structure search with the learned potential PET-MAD and D3 (216 atoms): 372 s on 16 vCPUs (AMD EPYC).", "r²SCAN+rVV10 potentials and edges of a bulk crystal in our DFT code (4 atoms): 6 s on 16 vCPUs (Intel Xeon).", "HSE06 band edges of a bulk crystal in our DFT code (4 atoms): 7 s on 16 vCPUs (AMD EPYC).", "r²SCAN+rVV10 relaxation of a slab in our DFT code, 3 runs (96 to 216 atoms): 123 to 770 s each on 16 vCPUs (AMD EPYC, Intel Xeon).", "r²SCAN+rVV10 single point of a slab in our DFT code (216 atoms): 921 s on 60 vCPUs (AMD EPYC).", "r²SCAN+rVV10 single point of a slab in our DFT code, 2 runs (96 to 120 atoms): 127 to 143 s each on 16 vCPUs (AMD EPYC, Intel Xeon)."]}